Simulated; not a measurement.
{"material": "R-3m RbTbS₂(10-14) on F-43m AlSb(110)", "family": "junctions of semiconductors and insulators", "design": {"substrate": "AlSb", "film": "RbTbS2", "fit": 1}, "method": "One abrupt interface between two stoichiometric slabs in vacuum, at 0 K, with the film strained to the substrate. Indices are on the axes of each space group's standard setting. Each crystal was relaxed beforehand in r²SCAN+rVV10 in VASP. The learned potential PET-MAD ranked its faces and endings, and with D3 chose the arrangement, and but for magnetic metals and some other magnets set the film's thinning and inner displacements and each slab's far face, which DFT holds as they are. r²SCAN+rVV10 in our DFT code (PAW, 480 eV, dipole correction) relaxed up to 6 Å on each side of the interface, and the same atoms of each slab alone, for up to three pairs of endings. The values are those of the pair with the highest work of separation less the cost of its two cuts, which is the potential's less what the bare slabs gain in DFT. Band edges are those of the unstrained bulk crystals in HSE06, plus any spin–orbit shift from r²SCAN in VASP, lined up by the atoms' potentials in each slab's middle, and followed to the interface along any field there.", "check_against_measurements": {"summary": "The valence offsets were compared with published measurements on 103 pairs, whatever face was measured, and the conduction offsets on 40, many of them derived from measured gaps. They were 0.91 and 0.93 eV off (root mean square). Half of the valence offsets were within 0.38 eV, but 19 missed by over 1 eV, and the worst by 3.9 eV. Sorted afterwards, those with a face that is said to be made neutral by a partly filled plane, or with a warning of a field, did no better than predicting no change, and those with a gap of over 6 eV were about 1.2 eV off. The work and the dipole are unchecked. About a fifth of the library was added after this comparison: most of its magnets, ordered alloys and semimetals, every crystal of over 24 atoms, and those with Pr, Nd or a noble gas.", "properties": {"valence offset": {"bar": "missed, with a mean error in a change of 0.92 eV, against a bar of 0.35 and 1.76 for predicting no change", "least_change_taken_as_resolved": "0.95 eV"}, "conduction offset": {"bar": "missed, with a mean error in a change of 0.70 eV, against a bar of 0.35 and 1.42 for predicting no change", "least_change_taken_as_resolved": "0.95 eV"}}}, "known_limit": "Where our DFT code holds a lanthanide's 4f shell in the core, it uses pslibrary's PAW files with an added f projector. That projector was set by agreement with VASP, so a repeat in VASP isn't wholly independent. Our DFT code often warns that a k-mesh, which is shifted off Γ, lacks the crystal's symmetry. For 107 bulk crystals with that warning, the HSE06 gaps were within 0.1 eV of VASP's. Its effect on the slabs is untested.", "warnings": ["The 4f electrons of Tb are held in the core, as for a trivalent atom, by pslibrary's PAW files with an added f projector that was set by agreement with VASP.", "Nothing tests how far the two crystals would react in time, or whether this interface could be grown. Other faces, endings or oxygen contents can give very different values."], "substrate": {"formula": "AlSb", "space_group": "F-43m", "lattice_lengths_A": [6.165, 6.165, 6.165], "face": "(110)", "cells_in_the_ending": 1, "outer_planes_before_relaxing": "AlSb, AlSb at 2.2 Å", "on_the_relaxed_bare_face": "each element's outermost atom lies at a depth of 0.0 Å for Sb and 0.8 Å for Al", "hse06_gap_eV": 1.55, "r2scan_rvv10_gap_without_spin_orbit_coupling_eV": 1.45, "spin_orbit_coupling_included": true, "bare_ionisation_energy_eV": 5.07, "bare_electron_affinity_eV": 3.51}, "film": {"formula": "RbTbS2", "space_group": "R-3m", "lattice_lengths_A": [4.062, 4.062, 22.829], "face": "(10-14)", "cells_in_the_ending": 1, "outer_planes_before_relaxing": "RbTbS, S at 0.4 Å, RbTbS at 3.1 Å", "on_the_relaxed_bare_face": "each element's outermost atom lies at a depth of 0.0 Å for Rb, 0.1 Å for S and 0.5 Å for Tb", "note": "The lattice lengths are the unstrained crystal's, and the bare levels the strained film's.", "hse06_gap_eV": 3.13, "r2scan_rvv10_gap_without_spin_orbit_coupling_eV": 2.59, "spin_orbit_coupling_included": true, "bare_ionisation_energy_eV": 5.13, "bare_electron_affinity_eV": 2.0}, "fit": "3 cells of RbTbS₂(10-14) on 4 of AlSb(110), with [20-2-1] along [1-10], in 107.5 Å² and 172 atoms; the film is strained by +1.2% and −2.5% in the plane and +0.6% along its normal", "values": {"valence_offset_eV": -1.6, "conduction_offset_eV": -0.02, "work_of_separation_J_per_m2": 0.5, "shortest_distance_across_A": 2.35, "interface_dipole_eV": -1.54, "alignment": "between types I and II, as the two conduction edges are nearly level"}, "standard_errors": {}, "definitions": {"valence_offset_eV": "The film's valence edge less the substrate's.", "conduction_offset_eV": "The film's conduction edge less the substrate's.", "work_of_separation_J_per_m2": "The energy to part the interface into two relaxed slabs, with the film still strained.", "shortest_distance_across_A": "The shortest distance between an atom of the substrate and one of the film.", "interface_dipole_eV": "How far joining raises the film's levels against the substrate's, from where a common vacuum level puts them."}, "search": ["the learned potential PET-MAD, with D3's dispersion, relaxed 32 placings, and has a work of separation of 0.51 J/m² for this one", "AlSb ends, before relaxing and in one cell of its face, in AlSb, AlSb at 2.2 Å", "RbTbS₂ ends, before relaxing and in one cell of its face, in RbTbS, S at 0.4 Å, RbTbS at 3.1 Å", "the potential has no spin, and was given Y in place of Tb"], "other_endings": [], "bonding": "shortest distance across 2.35 Å (S–Al, the film's atom first); contacts within 1.17 times their covalent radii and 0.7 Å of both atoms' shortest: S–Al 1.9 per nm² at 2.35–2.36 Å, Tb–Sb 1.9 per nm² at 3.17–3.18 Å, Rb–Sb 2.8 per nm² at 3.36–3.75 Å, Rb–Al 0.9 per nm² at 3.96 Å", "structure": {"cell_A": [[8.719, 0.0, 0.0], [0.0, 12.33, 0.0], [0.0, 0.0, 57.6]], "symbols": "Al Sb Al Sb Al Sb Al Sb Al Sb Al Sb Al Sb Al Sb Al Sb Al Sb Al Sb Al Sb Al Sb Al Sb Al Sb Al Sb Al Sb Al Sb Al Sb Al Sb Al Sb Al Sb Al Sb Al Sb Al Sb Al Sb Al Sb Al Sb Al Sb Al Sb Al Sb Al Sb Al Sb Al Sb Al Sb Al Sb Al Sb Al Sb Al Sb Al Sb Al Sb Al Sb Al Sb Al Sb S Rb Tb S S Rb Tb S S Rb Tb S S Rb Tb S S Rb Tb S S Rb Tb S S Rb Tb S S Rb Tb S S Rb Tb S S Rb Tb S S Rb Tb S S Rb Tb S S Rb Tb S S Rb Tb S S Rb Tb S S Rb Tb S S Rb Tb S S Rb Tb S S Rb Tb S S Rb Tb S S Rb Tb S", "substrate_atoms": 88, "positions_from_the_learned_potential_A": [[8.71, 0.49, 7.88], [2.18, 1.73, 7.07], [2.18, 3.06, 9.39], [0.0, 4.61, 9.53], [8.72, 0.02, 11.69], [2.18, 1.57, 11.65], [2.18, 3.08, 13.85], [0.0, 4.62, 13.85], [0.0, 0.0, 16.03], [2.18, 1.54, 16.03], [2.18, 3.08, 18.21], [0.0, 4.62, 18.21], [0.0, 0.0, 20.39], [2.18, 1.54, 20.39], [2.18, 3.08, 22.57], [0.0, 4.62, 22.57], [8.71, 0.1, 24.67], [2.2, 1.6, 24.78], [2.28, 3.05, 27.06], [8.72, 4.47, 26.94], [8.68, 0.31, 28.43], [2.19, 1.45, 29.19], [8.71, 6.65, 7.88], [2.18, 7.9, 7.07], [2.18, 9.22, 9.39], [0.0, 10.77, 9.53], [8.72, 6.19, 11.69], [2.18, 7.74, 11.65], [2.18, 9.25, 13.85], [0.0, 10.79, 13.85], [0.0, 6.17, 16.03], [2.18, 7.71, 16.03], [2.18, 9.25, 18.21], [0.0, 10.79, 18.21], [0.0, 6.17, 20.39], [2.18, 7.71, 20.39], [2.18, 9.25, 22.57], [0.0, 10.79, 22.57], [0.0, 6.1, 24.77], [2.19, 7.64, 24.7], [2.22, 9.31, 26.76], [8.7, 10.72, 26.69], [8.72, 6.65, 28.37], [2.08, 8.04, 29.04], [4.35, 0.49, 7.88], [6.54, 1.73, 7.07], [6.54, 3.06, 9.39], [4.36, 4.61, 9.53], [4.36, 0.02, 11.69], [6.54, 1.57, 11.65], [6.54, 3.08, 13.85], [4.36, 4.62, 13.85], [4.36, 0.0, 16.03], [6.54, 1.54, 16.03], [6.54, 3.08, 18.21], [4.36, 4.62, 18.21], [4.36, 0.0, 20.39], [6.54, 1.54, 20.39], [6.54, 3.08, 22.57], [4.36, 4.62, 22.57], [4.36, 0.03, 24.74], [6.51, 1.6, 24.75], [6.42, 3.04, 27.01], [4.35, 4.73, 27.21], [4.34, 12.15, 29.22], [6.48, 1.5, 29.15], [4.35, 6.65, 7.88], [6.54, 7.9, 7.07], [6.54, 9.22, 9.39], [4.36, 10.77, 9.53], [4.36, 6.19, 11.69], [6.54, 7.74, 11.65], [6.54, 9.25, 13.85], [4.36, 10.79, 13.85], [4.36, 6.17, 16.03], [6.54, 7.71, 16.03], [6.54, 9.25, 18.21], [4.36, 10.79, 18.21], [4.36, 6.17, 20.39], [6.54, 7.71, 20.39], [6.54, 9.25, 22.57], [4.36, 10.79, 22.57], [4.35, 6.08, 24.84], [6.53, 7.62, 24.67], [6.5, 9.23, 26.77], [4.38, 10.8, 26.9], [4.32, 6.67, 29.27], [6.62, 7.98, 29.05], [7.52, 2.66, 50.48], [4.92, 0.6, 50.53], [0.49, 0.6, 50.03], [2.38, 2.66, 50.03], [0.57, 0.6, 47.4], [6.73, 2.66, 47.29], [2.45, 2.65, 47.27], [4.25, 4.71, 47.04], [2.35, 2.65, 44.5], [8.54, 0.61, 44.26], [4.19, 0.6, 44.26], [6.02, 2.67, 44.03], [4.15, 0.6, 41.49], [1.62, 2.66, 41.25], [5.99, 2.66, 41.25], [7.82, 4.72, 41.01], [5.95, 2.65, 38.47], [3.43, 0.61, 38.24], [7.79, 0.6, 38.24], [0.91, 2.67, 38.0], [7.7, 0.58, 35.5], [5.18, 2.71, 35.28], [0.77, 2.66, 35.28], [2.64, 4.75, 35.07], [0.62, 2.71, 32.58], [6.87, 0.59, 32.35], [2.5, 0.77, 32.25], [4.32, 2.71, 32.22], [7.52, 6.77, 50.48], [4.92, 4.71, 50.53], [0.49, 4.71, 50.03], [2.38, 6.77, 50.03], [0.57, 4.71, 47.4], [6.73, 6.77, 47.29], [2.45, 6.76, 47.27], [4.25, 8.82, 47.04], [2.35, 6.76, 44.5], [8.54, 4.72, 44.26], [4.19, 4.71, 44.26], [6.02, 6.78, 44.03], [4.15, 4.71, 41.49], [1.62, 6.77, 41.25], [5.99, 6.77, 41.25], [7.82, 8.83, 41.01], [5.95, 6.76, 38.47], [3.43, 4.72, 38.24], [7.79, 4.71, 38.24], [0.91, 6.78, 38.0], [7.71, 4.73, 35.51], [5.24, 6.71, 35.07], [0.79, 6.78, 35.22], [2.72, 8.82, 34.83], [0.68, 6.73, 32.49], [6.94, 4.56, 31.24], [2.52, 4.61, 32.44], [4.27, 6.58, 31.62], [7.52, 10.88, 50.48], [4.92, 8.82, 50.53], [0.49, 8.82, 50.03], [2.38, 10.88, 50.03], [0.57, 8.82, 47.4], [6.73, 10.88, 47.29], [2.45, 10.87, 47.27], [4.25, 0.6, 47.04], [2.35, 10.87, 44.5], [8.54, 8.83, 44.26], [4.19, 8.82, 44.26], [6.02, 10.89, 44.03], [4.15, 8.82, 41.49], [1.62, 10.88, 41.25], [5.99, 10.88, 41.25], [7.82, 0.61, 41.01], [5.95, 10.87, 38.47], [3.43, 8.83, 38.24], [7.79, 8.82, 38.24], [0.91, 10.89, 38.0], [7.7, 8.85, 35.48], [5.18, 10.9, 35.24], [0.84, 10.88, 35.21], [2.65, 0.6, 34.99], [0.73, 10.91, 32.46], [6.85, 8.92, 32.29], [2.39, 8.81, 32.1], [4.22, 11.03, 31.29]], "relaxed_positions_A": [[8.71, 0.49, 7.88], [2.18, 1.73, 7.07], [2.18, 3.06, 9.39], [0.0, 4.61, 9.53], [8.72, 0.02, 11.69], [2.18, 1.57, 11.65], [2.18, 3.08, 13.85], [0.0, 4.62, 13.85], [0.0, 0.0, 16.03], [2.18, 1.54, 16.03], [2.18, 3.08, 18.21], [0.0, 4.62, 18.21], [0.0, 0.0, 20.39], [2.18, 1.54, 20.39], [2.18, 3.08, 22.57], [0.0, 4.62, 22.57], [8.72, 0.09, 24.68], [2.21, 1.6, 24.78], [2.28, 3.05, 27.05], [8.72, 4.48, 26.94], [8.67, 0.31, 28.49], [2.19, 1.48, 29.19], [8.71, 6.65, 7.88], [2.18, 7.9, 7.07], [2.18, 9.22, 9.39], [0.0, 10.77, 9.53], [8.72, 6.19, 11.69], [2.18, 7.74, 11.65], [2.18, 9.25, 13.85], [0.0, 10.79, 13.85], [0.0, 6.17, 16.03], [2.18, 7.71, 16.03], [2.18, 9.25, 18.21], [0.0, 10.79, 18.21], [0.0, 6.17, 20.39], [2.18, 7.71, 20.39], [2.18, 9.25, 22.57], [0.0, 10.79, 22.57], [-0.0, 6.11, 24.76], [2.19, 7.65, 24.7], [2.22, 9.3, 26.77], [8.7, 10.73, 26.72], [8.7, 6.63, 28.42], [2.07, 8.03, 29.06], [4.35, 0.49, 7.88], [6.54, 1.73, 7.07], [6.54, 3.06, 9.39], [4.36, 4.61, 9.53], [4.36, 0.02, 11.69], [6.54, 1.57, 11.65], [6.54, 3.08, 13.85], [4.36, 4.62, 13.85], [4.36, 0.0, 16.03], [6.54, 1.54, 16.03], [6.54, 3.08, 18.21], [4.36, 4.62, 18.21], [4.36, 0.0, 20.39], [6.54, 1.54, 20.39], [6.54, 3.08, 22.57], [4.36, 4.62, 22.57], [4.36, 0.02, 24.74], [6.51, 1.59, 24.75], [6.43, 3.03, 27.0], [4.35, 4.73, 27.21], [4.34, 12.16, 29.22], [6.47, 1.52, 29.17], [4.35, 6.65, 7.88], [6.54, 7.9, 7.07], [6.54, 9.22, 9.39], [4.36, 10.77, 9.53], [4.36, 6.19, 11.69], [6.54, 7.74, 11.65], [6.54, 9.25, 13.85], [4.36, 10.79, 13.85], [4.36, 6.17, 16.03], [6.54, 7.71, 16.03], [6.54, 9.25, 18.21], [4.36, 10.79, 18.21], [4.36, 6.17, 20.39], [6.54, 7.71, 20.39], [6.54, 9.25, 22.57], [4.36, 10.79, 22.57], [4.35, 6.08, 24.83], [6.52, 7.63, 24.68], [6.51, 9.23, 26.77], [4.38, 10.8, 26.91], [4.32, 6.65, 29.26], [6.6, 7.98, 29.07], [7.52, 2.66, 50.5], [4.92, 0.61, 50.56], [0.49, 0.6, 50.06], [2.38, 2.66, 50.05], [0.56, 0.6, 47.42], [6.73, 2.66, 47.31], [2.44, 2.66, 47.29], [4.24, 4.72, 47.06], [2.34, 2.66, 44.52], [8.54, 0.61, 44.29], [4.18, 0.61, 44.28], [6.02, 2.67, 44.05], [4.14, 0.6, 41.51], [1.62, 2.66, 41.27], [5.98, 2.66, 41.27], [7.82, 4.73, 41.04], [5.94, 2.66, 38.5], [3.42, 0.61, 38.26], [7.78, 0.61, 38.26], [0.9, 2.67, 38.02], [7.7, 0.58, 35.52], [5.2, 2.7, 35.29], [0.77, 2.66, 35.29], [2.65, 4.75, 35.07], [0.63, 2.71, 32.59], [6.87, 0.58, 32.37], [2.51, 0.76, 32.27], [4.34, 2.7, 32.23], [7.52, 6.77, 50.5], [4.92, 4.72, 50.56], [0.49, 4.71, 50.06], [2.38, 6.77, 50.05], [0.56, 4.71, 47.42], [6.73, 6.77, 47.31], [2.44, 6.77, 47.29], [4.24, 8.83, 47.06], [2.34, 6.77, 44.52], [8.54, 4.72, 44.29], [4.18, 4.72, 44.28], [6.02, 6.78, 44.05], [4.14, 4.71, 41.51], [1.62, 6.77, 41.27], [5.98, 6.77, 41.27], [7.82, 8.84, 41.04], [5.94, 6.77, 38.5], [3.42, 4.72, 38.26], [7.78, 4.72, 38.26], [0.9, 6.78, 38.02], [7.71, 4.73, 35.51], [5.24, 6.71, 35.07], [0.78, 6.78, 35.23], [2.72, 8.82, 34.84], [0.69, 6.74, 32.5], [6.96, 4.56, 31.31], [2.52, 4.62, 32.44], [4.29, 6.59, 31.62], [7.52, 10.88, 50.5], [4.92, 8.83, 50.56], [0.49, 8.82, 50.06], [2.38, 10.88, 50.05], [0.56, 8.82, 47.42], [6.73, 10.88, 47.31], [2.44, 10.88, 47.29], [4.24, 0.61, 47.06], [2.34, 10.88, 44.52], [8.54, 8.83, 44.29], [4.18, 8.83, 44.28], [6.02, 10.89, 44.05], [4.14, 8.82, 41.51], [1.62, 10.88, 41.27], [5.98, 10.88, 41.27], [7.82, 0.61, 41.04], [5.94, 10.88, 38.5], [3.42, 8.83, 38.26], [7.78, 8.83, 38.26], [0.9, 10.89, 38.02], [7.7, 8.85, 35.5], [5.19, 10.9, 35.26], [0.84, 10.88, 35.23], [2.66, 0.6, 35.01], [0.73, 10.91, 32.48], [6.86, 8.93, 32.3], [2.4, 8.83, 32.11], [4.21, 11.03, 31.27]], "largest_force_eV_per_A": 0.028}, "run_times": ["structure search with the learned potential PET-MAD and D3 (172 atoms): 335 s on 16 vCPUs (Intel Xeon).", "r²SCAN+rVV10 potentials and edges of a bulk crystal in our DFT code, 2 runs (2 to 4 atoms): 5 to 8 s each on 16 vCPUs (AMD EPYC).", "HSE06 band edges of a bulk crystal in our DFT code (2 atoms): 15 s on 16 vCPUs (AMD EPYC).", "HSE06 band edges of a bulk crystal in our DFT code (4 atoms): 20 s on 16 vCPUs (AMD EPYC).", "r²SCAN+rVV10 relaxation of a slab in our DFT code, 3 runs (84 to 172 atoms): 31 to 278 s each on 16 vCPUs (AMD EPYC).", "r²SCAN+rVV10 single point of a slab in our DFT code, 3 runs (84 to 172 atoms): 53 to 309 s each on 16 vCPUs (AMD EPYC, Intel Xeon)."]}